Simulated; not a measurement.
{"formula": "CuNiAsS2", "space_group": "Cmc2_1", "property": "magnetic ground state among collinear orders", "method": {"name": "r²SCAN", "program": "dft", "known_error": "On metals of V to Ni other than oxides and halides in our tests, it told rightly whether a magnet has a net moment or is an antiferromagnet in 82 of 96, made strong magnets' net moments 14% too large on average, and gave moments to 13 of 22 that have no magnetic order. Its competing phases and elements may have used any of our builds. Put on one zero, their energies agreed within 0.13 meV per atom in nine of ten, but about one magnetic run in fifty ended in another state."}, "values": {"magnetic_order": "none", "kind_of_order_is_decided_in_this_method": true, "net_moment_μB_per_formula_unit": 0.0}, "structure": {"cell": {"a": 3.584, "b": 15.611, "c": 5.718}, "sites": [["Cu", "4a", 0, 0.048, 0], ["Ni", "4a", 0, 0.3249, 0.0105], ["As", "4a", 0, 0.2652, 0.3943], ["S", "4a", 0, 0.0872, 0.6219], ["S", "4a", 0, 0.3793, 0.6434]], "relaxed_in": "r²SCAN", "starting_structure": "a guess, made by putting other elements into another crystal's structure, and relaxing or resizing it with learned potentials"}, "ground_state": {"method": "r²SCAN", "program": "dft", "energy_above_hull_meV_per_atom": 7}, "notes_on_the_results": {"notes": ["Weak moments appear on a coarse mesh of k-points, but not on the finest."]}}